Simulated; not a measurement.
{"reaction": "Ta(CH3)3Cl2 + GeH3 → Ta(CH3)3Cl + GeH3Cl", "what": "Abstraction in the gas: GeH3 takes Cl from Ta.", "about": "One reaction of two uncharged molecules in the gas. The first is a precursor for atomic layer or chemical vapour deposition, a fragment of one or the product of its earlier exchanges, and the other a co-reactant, etchant, by-product or radical that it may meet. Such reactions run where doses overlap, and are only analogues of those on a surface. The reaction was listed by rule, so the same pair may react faster in another way, and its molecules may never have been made. Each is taken as a monomer, though some, such as BH3 and many of Al's, dimerise. Formulas show which atoms are joined, and no multiple bonds.", "method": {"program": "PySCF 2.15.1, in Gaussian basis sets with density fitting. Elements beyond Kr have scalar-relativistic core potentials, and lighter ones no relativity.", "search": "The learned potential OrbMol-v2 searched each molecule's shapes, conformers and spins. It sought the path from random guesses with the bonds half made, and by drawing the free molecules together, and followed each saddle down on both sides. Isomers of one complex are taken to interconvert freely.", "structures": "The lowest few forms of each molecule and the lowest path's saddles were relaxed in ωB97X-D3(BJ), in def2-TZVP with def2-SVP on C and H. So were that path's intermediates, and the reactants' complex and the deepest one where the potential binds them by over 34 kJ/mol, in one whole spin. That functional also gave the harmonic vibrations (by finite differences), the dipoles, the Mayer bond orders and the Hirshfeld charges, whose free atoms are spherical, spin-restricted Hartree–Fock ones.", "energies": "Single points on those structures in def2-TZVPD, with no counterpoise correction. ωB97M-V is the main method, and each molecule has the spin that is lowest in it. Open shells are unrestricted, and so is a singlet saddle, pair's complex or molecule with a partly filled d shell, where ωB97X-D3(BJ) finds that lower. Those states were tested for stability only in that functional, from which the others start. The d⁰ molecules of Cr, Ru and Os were tested too, unless a doubt says otherwise, but are taken as open shells only where all four functionals prefer that by 8 kJ/mol or more, since exact exchange favours it. Other singlet molecules are restricted and untested. r²SCAN has no exact exchange, and usually puts barriers too low. Spin–orbit coupling is left out, but for the levels of free O, OH and halogen atoms, which are from separate first-order PBE0 runs in our DFT code.", "CCSD(T)": "On restricted Hartree–Fock orbitals with a frozen core, in def2-TZVPP, plus MP2's change on going to def2-QZVPP. It isn't extrapolated to a complete basis. Transition metals' outer s and p shells, and the d shells of Ga to Br and In to I, are correlated in these valence bases with no counterpoise correction, which overbinds their saddles and complexes (by up to 26 kJ/mol, or 39%, in a few tests in MP2).", "thermal_terms": "Ideal gases at 1 bar, of rigid rotors with unscaled harmonic vibrations, each in one conformer. The entropy of modes under about 100 cm⁻¹ is damped by Grimme's formula. All the methods share these terms.", "rates": "Transition-state theory from the free reactants over each saddle, with Eckart's tunnelling. That is in series with their meeting, as hard spheres 5 Å across, and with the products' parting, by detailed balance with such a meeting (or for a single product, with its falling apart at kT/h). They're forward rates, in the limit of high pressure, with any complex in a steady state. An error of 10 kJ/mol changes one eightfold at 300 °C. The shared entropies' error can be tenfold too, and isn't in the spread."}, "known_errors": ["Against measurements on small molecules, ωB97M-V missed three of our five marks. Its reaction enthalpies are off by 7 kJ/mol on average (8%) in 27 cases with no transition metal, which passed, and by 20 (24%) in 14 with one, which missed. Its 16 rates of abstraction are off threefold on average, which passed. Its 12 other rates are off twentyfold, and their changes between like cases by 106%, which missed. The worst are its only two of transition metals: Ti(NMe2)4 with NH3 is ten million times too slow, for no known reason, and Fe(CO)4 with H2, which changes spin, 20,000 times too fast. Its 20 activation energies are off by 7 kJ/mol (42%), which missed. In that order CCSD(T), which lacks that Ti case, is off by 6%, 16%, elevenfold, eightfold and 21%. Four more cases have no calculated rate. Nearly all the rates are of silanes and germanes, and none is of Mo, W, Ru, Rh or Ir, nor of an exchange between centres, a silylation, an addition to an oxo or a transfer of O.", "In 47 random cases with a rate, most of them small, a separate search from other random starts gave one over ten times higher in 1 (2%), by 300,000 times, and over ten times lower in 2.", "DFT refines only the potential's lowest saddle for a stage, unless that fails. "], "molecules": {"Ta(CH3)3Cl2": {"spin": "singlet", "reacting_bonds": ["Ta–Cl 2.33 Å, order 1.11"], "charges_e": ["Ta +0.68"], "dipole_D": 0.05, "symmetry_number": 6}, "GeH3": {"spin": "doublet", "dipole_D": 0.02, "symmetry_number": 3}, "Ta(CH3)3Cl": {"spin": "doublet", "charges_e": ["Ta +0.62"], "dipole_D": 1.71, "symmetry_number": 1}, "GeH3Cl": {"spin": "singlet", "reacting_bonds": ["Ge–Cl 2.15 Å, order 1.01"], "charges_e": ["Ge +0.33"], "dipole_D": 2.04, "symmetry_number": 3}}, "reaction_enthalpy_at_298_K_kJ_mol": {"ωB97M-V": 9.7, "PW6B95-D3(BJ)": 15.9, "PBE0-D3(BJ)": 15.0, "r²SCAN-D4": 29.2, "CCSD(T)": 21.0, "range": "19.5 kJ/mol, 107% of their mean size", "signs": "agree"}, "of_which_zero_point_kJ_mol": 0.6, "reaction_entropy_at_298_K_J_mol_K": 31.2, "ωB97M-V_reaction_free_energy_at_1_bar_kJ_mol": {"100 °C": -2.4, "200 °C": -6.3, "300 °C": -10.4, "400 °C": -14.5}, "paths": [{"whole_spin": "doublet", "tries": 176, "path": "The lowest found. A lower one may exist.", "stages": [{"saddle_between": "the reactants' complex and the products' complex, by descents in DFT", "imaginary_mode_cm-1": "92i", "enthalpy_over_the_free_reactants_at_298_K_kJ_mol": {"ωB97M-V": 16.2, "PW6B95-D3(BJ)": 16.7, "PBE0-D3(BJ)": 19.9, "r²SCAN-D4": 35.2, "range": "19.0 kJ/mol, 86% of their mean size", "signs": "agree"}, "of_which_zero_point_kJ_mol": 8.6, "entropy_at_298_K_J_mol_K": -159.1, "parting": ["Ta–Cl 2.63 Å, order 0.39"], "forming": ["Ge–Cl 2.23 Å, order 0.79"], "other_bonds_between_the_two": ["Ta–Ge 3.16 Å, order 0.22"], "charge_on_the_first_reactants_atoms_e": -0.25, "spin_on_them": 0.92, "structure_Å": "Ta 0.00 0.00 0.00; C 2.02 -0.17 0.80; H 2.55 0.80 0.79; H 2.53 -0.81 0.05; H 2.19 -0.65 1.78; C -1.70 1.31 0.41; H -2.35 1.15 -0.48; H -2.32 1.13 1.30; H -1.41 2.37 0.39; C -0.64 -1.85 -0.89; H -1.43 -1.61 -1.63; H 0.21 -2.26 -1.47; H -1.03 -2.65 -0.23; Cl 0.67 1.17 -1.89; Cl -0.71 -1.19 2.24; Ge -0.03 0.76 3.07; H -1.29 1.25 3.77; H 0.50 1.81 2.09; H 1.07 0.31 4.04"}], "lowest_complexes_found": [{"what": "the reactants' complex", "enthalpy_over_the_free_reactants_at_298_K_kJ_mol": {"ωB97M-V": -5.1, "PW6B95-D3(BJ)": -16.8, "PBE0-D3(BJ)": -14.0, "r²SCAN-D4": -8.3, "range": "11.7 kJ/mol, 106% of their mean size", "signs": "agree"}, "entropy_at_298_K_J_mol_K": -156.1, "parting": ["Ta–Cl 2.40 Å, order 0.93"], "forming": ["Ge–Cl 2.91 Å, order 0.16"], "other_bonds_between_the_two": ["Ta–Ge 2.84 Å, order 0.50"], "charge_on_the_first_reactants_atoms_e": -0.1, "spin_on_them": 0.51}]}], "rates": {"°C": [100, 200, 300, 400], "log10_rate_constant_cm3_per_molecule_and_s": {"ωB97M-V": [-17.0, -16.3, -15.8, -15.4], "PW6B95-D3(BJ)": [-17.0, -16.3, -15.8, -15.4], "PBE0-D3(BJ)": [-17.5, -16.7, -16.1, -15.7], "r²SCAN-D4": [-19.6, -18.4, -17.5, -16.9], "range": [2.6, 2.1, 1.7, 1.5]}, "ωB97M-V_log10_chance_per_collision": [-7.4, -6.8, -6.3, -6.0], "ωB97M-V_limited_at_300_°C_by": "a saddle", "ωB97M-V_tunnelling_factor_at_the_highest_saddle": [1.0, 1.0, 1.0, 1.0]}, "doubts": ["An open 5d shell has strong spin–orbit coupling, which is left out, and can move these energies by tens of kJ/mol.", "Some of these results are doubtful; see the notes after them."], "notes_on_the_results": {"doubts": ["The doublet saddle has a second imaginary mode, of 83i cm⁻¹, which is counted as real. A lower structure may lie near."]}, "run_times": ["search over shapes, conformers and spins, with the learned potential OrbMol-v2, 4 runs (4 to 15 atoms): 11 to 43 s each on 4 vCPUs (AMD EPYC, Intel Xeon).", "ωB97X-D3(BJ) relaxations and vibrations, and single points in four functionals, in PySCF, 2 runs (14 to 15 atoms): 556 to 650 s each on 8 vCPUs (AMD EPYC).", "ωB97X-D3(BJ) relaxations and vibrations, and single points in four functionals, in PySCF, 2 runs (4 to 5 atoms): 32 to 82 s each on 4 vCPUs (AMD EPYC).", "search for a reaction's path, with the learned potential OrbMol-v2, 2 runs (19 atoms): 539 to 655 s each on 16 vCPUs (AMD EPYC).", "ωB97X-D3(BJ) saddle search and vibrations, and single points in four functionals, in PySCF (19 atoms): 5,386 s on 8 vCPUs (AMD EPYC).", "ωB97X-D3(BJ) relaxation of a complex, its vibrations, and single points in four functionals, in PySCF (19 atoms): 2,126 s on 8 vCPUs (AMD EPYC).", "CCSD(T) in a triple-zeta basis, and MP2 in that and a quadruple-zeta one, in PySCF, 2 runs (14 to 15 atoms): 2,307 to 5,292 s each on 16 vCPUs (AMD EPYC).", "CCSD(T) in a triple-zeta basis, and MP2 in that and a quadruple-zeta one, in PySCF, 2 runs (4 to 5 atoms): 41 to 65 s each on 4 vCPUs (AMD EPYC)."]}